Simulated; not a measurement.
{"formula": "NaAc2NbO6", "space_group": "P2_1/c", "property": "orbital make-up of the electronic states", "method": {"name": "r²SCAN, with Löwdin's projections of the states", "program": "our DFT code", "known_error": "In our tests on 61 crystals, our DFT code and VASP agreed within 0.05 eV on a centre and 1 point on a share nine times in ten, but another choice of orbitals often changes a share by 10 to 60% of itself, and typically moves a centre by 0.1 eV, or by 0.3 for an early metal's d and 0.7 for a metal's p."}, "notes": ["Our DFT code projects the states on free atoms' orbitals, made orthogonal by Löwdin's method, and our own script averages over energy, so counts and shares are approximate.", "A shell's centre is the mean energy of the middle 80% of its filled states, over all its element's atoms, and its marks are the means around their 10% and 90% points. Its count includes its share of the bonds, so a formally empty shell has one too.", "What a shell has below the lowest energy that is counted, as in the 2s bands of N, O and F, is left out, so its count can be short.", "Energies are from the valence-band top, and states are counted down to −12 eV. A shell may have gaps between its marks, so its centre is a mean and needn't be a level. Weight in a distant band can pull a mark far out, and the centre too.", "The shares of the highest filled and the lowest empty state are means over any states that are degenerate with them. Those within 0.3 eV can differ, since a flatter band nearby can outweigh that state.", "The rest of the states lies in shells that aren't named, such as most elements' outer s, or in no orbital, as between the atoms. Most metals' empty p shells aren't projected on, so their neighbours' counts and shares take in part of that weight.", "The d shell of Ac is wide enough to take in part of the neighbours' states, so its weight in the filled states can be too high.", "The f shell of Ac is empty in the free atom, so its count is mixed in from other states, and its weight in the filled states depends much on the projection.", "r²SCAN puts the empty f levels of Ac too low, so their share of the lowest empty states can be too high.", "The values leave out spin–orbit coupling.", "The remaining notes are on the crystal's structure and ground state.", "In a wide-gap oxide of Ti, V, Nb, Ta, Mo or W, the gap in r²SCAN is typically 0 to 15% below the measured edge of absorption, by our tests."], "values": {"filled_shells": {"Ac 6d": {"electrons_per_atom": 1.1, "centre_eV": -2.17, "lower_mark_eV": -3.5, "upper_mark_eV": -0.7}, "Ac 5f": {"electrons_per_atom": 0.4, "centre_eV": -1.56, "lower_mark_eV": -3.2, "upper_mark_eV": -0.4}, "Nb 4d": {"electrons_per_atom": 2.5, "centre_eV": -3.12, "lower_mark_eV": -3.6, "upper_mark_eV": -2.3}, "O 2p": {"electrons_per_atom": 4.8, "centre_eV": -1.55, "lower_mark_eV": -3.3, "upper_mark_eV": -0.3}}, "shares_within_0.3_eV_of_the_valence_band_top_percent": {"O 2p": 93, "Ac 5f": 2, "Ac 6d": 2, "the rest": 4}, "shares_within_0.3_eV_of_the_conduction_band_bottom_percent": {"Nb 4d": 62, "O 2p": 19, "Ac 6d": 10, "Ac 5f": 5, "the rest": 5}, "shares_of_the_highest_filled_state_percent": {"O 2p": 94, "Ac 5f": 2, "Ac 6d": 1, "the rest": 3}, "shares_of_the_lowest_empty_state_percent": {"Nb 4d": 63, "O 2p": 15, "Ac 6d": 9, "Ac 5f": 7, "the rest": 6}}, "structure": {"cell": {"a": 5.828, "b": 6.034, "c": 10.093, "beta": 124.96}, "sites": [["Na", "2a", 0, 0, 0], ["Ac", "4e", 0.2369, 0.0527, 0.7478], ["Nb", "2d", 0.5, 0, 0.5], ["O", "4e", 0.1761, 0.18, 0.4549], ["O", "4e", 0.2672, 0.7253, 0.4437], ["O", "4e", 0.3671, 0.0379, 0.2702]], "relaxed_in": "r²SCAN", "starting_structure": "a guess, made by putting other elements into another crystal's structure, and relaxing or resizing it with learned potentials"}, "ground_state": {"method": "r²SCAN", "program": "our DFT code", "energy_above_hull_meV_per_atom": 0, "magnetic_order": "none"}, "run_times": {"this_property": ["Our DFT code, r²SCAN single point with density of states (20 atoms, 60 k-points, 630-point k-mesh for the density of states): 68 s on 16 vCPUs (Intel Xeon)."]}}